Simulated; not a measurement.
{"formula": "Rb2MgAt4", "space_group": "I4/mmm", "property": "band gap", "method": {"name": "HSE06, without phonons or spin–orbit coupling, but for the values that name the coupling", "program": "dft", "known_error": "We have no test against measurement on compounds of Po or At, and in our tests on 56 of Tl, Pb or Bi, HSE06 without spin–orbit coupling missed the measured gap by 0.5 eV on average, and was usually too wide."}, "notes": ["The change that spin–orbit coupling makes to the gap is from HSE06 made self-consistent with it.", "In our tests on 16 gaps under 4 eV, HSE06 with the coupling was 0.2 eV narrower than measured on average, and it can be 1 eV narrower in an ionic crystal.", "Coordinates of k are in the reciprocal axes of the conventional cell.", "The remaining notes are on the crystal's structure and ground state.", "Nearly all the compounds of At from which the hull is built are copies of like elements' compounds, so a missing competing phase is likelier than usual.", "Spin–orbit coupling, left out unless a result names it, is strong in At. In our r²SCAN tests it raised four astatides' formation energies by 0.2 eV per At atom, lowered KAtF₄'s by as much, and narrowed the astatides' gaps by up to 0.9 eV."], "caution": "The crystal's structure or ground state is in some doubt; see the notes after the results.", "values": {"band_gap_eV": 2.62, "gap_type": "indirect", "valence_top_at": "zone-boundary point k = (0.5, 0.5, 0)", "conduction_bottom_at": "Γ", "least_direct_gap_eV": 2.92, "least_direct_gap_at": "Γ", "band_gap_with_spin_orbit_eV": 1.9, "least_direct_gap_with_spin_orbit_eV": 2.05}, "structure": {"cell": {"a": 5.93, "c": 18.498}, "sites": [["Rb", "4e", 0, 0, 0.362], ["Mg", "2a", 0, 0, 0], ["At", "4c", 0, 0.5, 0], ["At", "4e", 0, 0, 0.1631]], "relaxed_in": "r²SCAN+rVV10", "starting_structure": "a guess, made by putting other elements into another crystal's structure, with its cell estimated from like compounds, by learned potentials and a fit to DFT's volumes"}, "ground_state": {"method": "r²SCAN+rVV10", "program": "dft", "energy_above_hull_meV_per_atom": 46, "band_gap_eV": 2.37, "band_gap_with_spin_orbit_eV": 1.74, "magnetic_order": "none"}, "notes_on_the_results": {"notes": ["The remaining notes are on the crystal's structure and ground state.", "Another structure of this formula, one built by analogy with a form of Rb₂ZnI₄, in space group P2_1/m, lies 42 meV per atom below the crystal."]}, "run_times": {"this_property": ["HSE06 single point with band energies (7 atoms, 32 k-points, bands at 1 k-point): 65 s on 16 vCPUs (AMD EPYC).", "HSE06 single point (7 atoms, 16 k-points): 16 s on 16 vCPUs (Intel Xeon).", "HSE06+SOC single point (7 atoms, 16 k-points): 2.9 min on 16 vCPUs (AMD EPYC).", "Together these used 68 vCPU-minutes."]}}